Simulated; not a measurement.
{"formula": "Ca3Lu4O9", "space_group": "R3", "property": "elastic stiffness", "method": {"name": "r²SCAN, from the stresses under strains of about 1% with the atoms relaxed, at 0 K", "program": "dft", "known_error": "In our tests of r²SCAN on semiconductors and insulators without moments, the bulk modulus was typically 6% from the measured one (167 crystals), and the shear modulus 4%, mostly too high (57)."}, "notes": ["The constants are the independent ones, in Voigt's notation, with x along a and y in the plane of a and b.", "The first three moduli are a polycrystal's, as Hill's means of Reuss's and Voigt's bounds, and they give the sound speeds and the Debye temperature. The hydrostatic bulk modulus is a single crystal's, in the limit of zero pressure. The minimum conductivity is Cahill's estimate of what vibrations alone would carry in the same solid fully disordered, at high temperature, and isn't the crystal's.", "An elastically stable crystal can still have unstable vibrations.", "The remaining notes are on the crystal's structure and ground state.", "The gap in r²SCAN is typically 20 to 30% too narrow, by our tests."], "structure": {"cell": {"a": 5.705, "c": 24.493}, "sites": [["Ca", "3a", 0, 0, 0], ["Ca", "3a", 0, 0, 0.1749], ["Ca", "3a", 0, 0, 0.5614], ["Lu", "3a", 0, 0, 0.3054], ["Lu", "3a", 0, 0, 0.4308], ["Lu", "3a", 0, 0, 0.7431], ["Lu", "3a", 0, 0, 0.8702], ["O", "9b", 0.0246, 0.7167, 0.3701], ["O", "9b", 0.0585, 0.3444, 0.4793], ["O", "9b", 0.0575, 0.7159, 0.919]], "relaxed_in": "r²SCAN", "starting_structure": "a guess, made by putting other elements into another crystal's structure, and relaxing or resizing it with learned potentials"}, "values": {"bulk_modulus_GPa": 134, "shear_modulus_GPa": 54.2, "young_modulus_GPa": 143, "poisson_ratio": 0.32, "elastically_stable": true, "elastic_constants_GPa": {"C11": 228, "C12": 106, "C13": 66.4, "C33": 267, "C44": 35.2, "C14": 4.3, "C15": -2.1}, "density_g_per_cm3": 6.96, "hydrostatic_bulk_modulus_GPa": 134, "bulk_modulus_bounds_GPa": [134, 134], "shear_modulus_bounds_GPa": [49.8, 58.6], "universal_anisotropy_index": 0.89, "bulk_over_shear_modulus": 2.46, "young_moduli_along_x_y_z_GPa": [173, 173, 240], "linear_compressibilities_along_x_y_z_per_TPa": [2.49, 2.49, 2.51], "longitudinal_sound_speed_km_per_s": 5.44, "transverse_sound_speed_km_per_s": 2.79, "mean_sound_speed_km_per_s": 3.13, "debye_temperature_K": 383, "minimum_lattice_thermal_conductivity_W_per_m_K": 1.0}, "ground_state": {"method": "r²SCAN", "program": "dft", "energy_above_hull_meV_per_atom": 96, "magnetic_order": "none"}, "run_times": {"this_property": ["r²SCAN relaxation in a fixed cell for the elastic constants, 5 runs (16 atoms, 81 k-points): from 15 s (3 steps) to 41 s (5 steps) on 16 vCPUs (AMD EPYC), summing to 2.6 min."]}}